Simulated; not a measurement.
{"series": "The 180° wall on (21-30), an IDB* with a kink every 2½ cells, whose step moves those kinks, in AlN, with a vacancy of N, with a charge of +1, at (0.667, 0.333, 0) of the non-polar parent's cell", "what_changes": "the biaxial strain", "about": "These values are gathered from the members' own records, and the series may have further members that aren't given here. A pair of members is compared in the methods that have both. The methods disagree on it if two put it in opposite orders, each by more than any stated margin, and it's otherwise too close to tell if one is within that margin. Signs are counted likewise. A percentage is null where the mean size is within the margin. Agreement between methods doesn't show that they're right.", "quantities": [{"quantity": "the defect's binding energy to the wall, in eV", "methods_and_checks": ["Plane-wave PAW DFT at 0 K in the DFT code. The structures are r²SCAN+rVV10's, and the other methods are single points on those, scaled to their own lattices. No measured binding energy was found. In cells of 1.5 to 2.25 times the area, those of 54 cases in wurtzites changed on average by 7% of their mean size (one more took another form), three in PbTiO₃ by 27% and nine in HfO₂ by 23%."], "members": [{"member": "−2%", "r²SCAN+rVV10": 0.283, "r²SCAN": 0.274, "PBEsol": 0.253, "LDA": 0.264, "HSE06": 0.267}, {"member": "0%", "r²SCAN+rVV10": 0.23, "r²SCAN": 0.224, "PBEsol": 0.206, "LDA": 0.215, "HSE06": 0.216}, {"member": "+2%", "r²SCAN+rVV10": 0.191, "r²SCAN": 0.186, "PBEsol": 0.172, "LDA": 0.179, "HSE06": 0.178}, {"member": "+4%", "r²SCAN+rVV10": 0.16, "r²SCAN": 0.157, "PBEsol": 0.143, "LDA": 0.149, "HSE06": 0.145}], "agreement": {"margin": 0.02, "all methods": {"on_each_member's_sign": {"agree": 4, "disagree": 0}, "on_each_pair's_order": {"agree": 6, "disagree": 0}}, "r²SCAN against r²SCAN+rVV10": {"on_each_member's_sign": {"agree": 4, "disagree": 0}, "on_each_pair's_order": {"agree": 6, "disagree": 0}, "mean_difference": -0.00575, "mean_absolute_difference_as_percent_of_the_mean_size": 2.7, "mean_absolute_difference_in_changes_between_members_as_percent_of_their_mean_size": 4.7}, "PBEsol against r²SCAN+rVV10": {"on_each_member's_sign": {"agree": 4, "disagree": 0}, "on_each_pair's_order": {"agree": 6, "disagree": 0}, "mean_difference": -0.0225, "mean_absolute_difference_as_percent_of_the_mean_size": 10.4, "mean_absolute_difference_in_changes_between_members_as_percent_of_their_mean_size": 10.8}, "LDA against r²SCAN+rVV10": {"on_each_member's_sign": {"agree": 4, "disagree": 0}, "on_each_pair's_order": {"agree": 6, "disagree": 0}, "mean_difference": -0.0142, "mean_absolute_difference_as_percent_of_the_mean_size": 6.6, "mean_absolute_difference_in_changes_between_members_as_percent_of_their_mean_size": 6.6}, "HSE06 against r²SCAN+rVV10": {"on_each_member's_sign": {"agree": 4, "disagree": 0}, "on_each_pair's_order": {"agree": 6, "disagree": 0}, "mean_difference": -0.0145, "mean_absolute_difference_as_percent_of_the_mean_size": 6.7, "mean_absolute_difference_in_changes_between_members_as_percent_of_their_mean_size": 2.5}}}, {"quantity": "the barrier of the step through the defect, as the mean of its two directions, less the clean wall's, in eV", "methods_and_checks": ["Plane-wave PAW DFT at 0 K in the DFT code. The structures are r²SCAN+rVV10's, and the other methods are single points on those, scaled to their own lattices. These barriers are for a periodic cell, and none has been checked against a measurement. In AlN eight defects' effects on one changed by 100% of their mean size, on average, in a cell of twice the area."], "members": [{"member": "−2%", "r²SCAN+rVV10": -0.491, "r²SCAN": -0.471, "PBEsol": -0.478, "LDA": -0.51, "HSE06": -0.484}, {"member": "0%", "r²SCAN+rVV10": -0.398, "r²SCAN": -0.38, "PBEsol": -0.391, "LDA": -0.418, "HSE06": -0.394}, {"member": "+2%", "r²SCAN+rVV10": -0.321, "r²SCAN": -0.305, "PBEsol": -0.32, "LDA": -0.344, "HSE06": -0.322}, {"member": "+4%", "r²SCAN+rVV10": -0.26, "r²SCAN": -0.246, "PBEsol": -0.264, "LDA": -0.284, "HSE06": -0.265}], "agreement": {"margin": 0.02, "all methods": {"on_each_member's_sign": {"agree": 4, "disagree": 0}, "on_each_pair's_order": {"agree": 6, "disagree": 0}}, "r²SCAN against r²SCAN+rVV10": {"on_each_member's_sign": {"agree": 4, "disagree": 0}, "on_each_pair's_order": {"agree": 6, "disagree": 0}, "mean_difference": 0.017, "mean_absolute_difference_as_percent_of_the_mean_size": 4.6, "mean_absolute_difference_in_changes_between_members_as_percent_of_their_mean_size": 2.6}, "PBEsol against r²SCAN+rVV10": {"on_each_member's_sign": {"agree": 4, "disagree": 0}, "on_each_pair's_order": {"agree": 6, "disagree": 0}, "mean_difference": 0.00425, "mean_absolute_difference_as_percent_of_the_mean_size": 1.7, "mean_absolute_difference_in_changes_between_members_as_percent_of_their_mean_size": 7.4}, "LDA against r²SCAN+rVV10": {"on_each_member's_sign": {"agree": 4, "disagree": 0}, "on_each_pair's_order": {"agree": 6, "disagree": 0}, "mean_difference": -0.0215, "mean_absolute_difference_as_percent_of_the_mean_size": 5.9, "mean_absolute_difference_in_changes_between_members_as_percent_of_their_mean_size": 2.3}, "HSE06 against r²SCAN+rVV10": {"on_each_member's_sign": {"agree": 4, "disagree": 0}, "on_each_pair's_order": {"agree": 6, "disagree": 0}, "mean_difference": 0.00125, "mean_absolute_difference_as_percent_of_the_mean_size": 1.2, "mean_absolute_difference_in_changes_between_members_as_percent_of_their_mean_size": 5.3}}}, {"quantity": "the highest climb to pass the defect, in the harder direction, less the clean wall's barrier, in eV", "methods_and_checks": ["Plane-wave PAW DFT at 0 K in the DFT code. The structures are r²SCAN+rVV10's, and the other methods are single points on those, scaled to their own lattices. These barriers are for a periodic cell, and none has been checked against a measurement. In AlN eight defects' effects on one changed by 100% of their mean size, on average, in a cell of twice the area."], "members": [{"member": "−2%", "r²SCAN+rVV10": 0.325, "r²SCAN": 0.32, "PBEsol": 0.289, "LDA": 0.3, "HSE06": 0.315}, {"member": "0%", "r²SCAN+rVV10": 0.266, "r²SCAN": 0.262, "PBEsol": 0.236, "LDA": 0.245, "HSE06": 0.257}, {"member": "+2%", "r²SCAN+rVV10": 0.219, "r²SCAN": 0.217, "PBEsol": 0.195, "LDA": 0.202, "HSE06": 0.211}, {"member": "+4%", "r²SCAN+rVV10": 0.18, "r²SCAN": 0.181, "PBEsol": 0.158, "LDA": 0.163, "HSE06": 0.174}], "agreement": {"margin": 0.02, "all methods": {"on_each_member's_sign": {"agree": 4, "disagree": 0}, "on_each_pair's_order": {"agree": 6, "disagree": 0}}, "r²SCAN against r²SCAN+rVV10": {"on_each_member's_sign": {"agree": 4, "disagree": 0}, "on_each_pair's_order": {"agree": 6, "disagree": 0}, "mean_difference": -0.0025, "mean_absolute_difference_as_percent_of_the_mean_size": 1.2, "mean_absolute_difference_in_changes_between_members_as_percent_of_their_mean_size": 4.1}, "PBEsol against r²SCAN+rVV10": {"on_each_member's_sign": {"agree": 4, "disagree": 0}, "on_each_pair's_order": {"agree": 6, "disagree": 0}, "mean_difference": -0.028, "mean_absolute_difference_as_percent_of_the_mean_size": 11.3, "mean_absolute_difference_in_changes_between_members_as_percent_of_their_mean_size": 10.0}, "LDA against r²SCAN+rVV10": {"on_each_member's_sign": {"agree": 4, "disagree": 0}, "on_each_pair's_order": {"agree": 6, "disagree": 0}, "mean_difference": -0.02, "mean_absolute_difference_as_percent_of_the_mean_size": 8.1, "mean_absolute_difference_in_changes_between_members_as_percent_of_their_mean_size": 5.8}, "HSE06 against r²SCAN+rVV10": {"on_each_member's_sign": {"agree": 4, "disagree": 0}, "on_each_pair's_order": {"agree": 6, "disagree": 0}, "mean_difference": -0.00825, "mean_absolute_difference_as_percent_of_the_mean_size": 3.3, "mean_absolute_difference_in_changes_between_members_as_percent_of_their_mean_size": 2.7}}}]}